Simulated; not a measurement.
{"material": "P2₁/c La₂SiO₅(100) on C2/c NdNbO₄(22-1)", "family": "junctions of semiconductors and insulators", "design": {"substrate": "NdNbO4", "film": "La2SiO5", "fit": 1}, "method": "One abrupt interface between two stoichiometric slabs in vacuum, at 0 K, with the film strained to the substrate. Indices are on the axes of each space group's standard setting. Each crystal was relaxed beforehand in r²SCAN+rVV10 in VASP. The learned potential PET-MAD ranked its faces and endings, and with D3 chose the arrangement, and but for magnetic metals and some other magnets set the film's thinning and inner displacements and each slab's far face, which DFT holds as they are. r²SCAN+rVV10 in our DFT code (PAW, 480 eV, dipole correction) relaxed up to 6 Å on each side of the interface, and the same atoms of each slab alone, for up to three pairs of endings. The values are those of the pair with the highest work of separation less the cost of its two cuts, which is the potential's less what the bare slabs gain in DFT. Band edges are those of the unstrained bulk crystals in HSE06, plus any spin–orbit shift from r²SCAN in VASP, lined up by the atoms' potentials in each slab's middle, and followed to the interface along any field there.", "check_against_measurements": {"summary": "The valence offsets were compared with published measurements on 103 pairs, whatever face was measured, and the conduction offsets on 40, many of them derived from measured gaps. They were 0.91 and 0.93 eV off (root mean square). Half of the valence offsets were within 0.38 eV, but 19 missed by over 1 eV, and the worst by 3.9 eV. Sorted afterwards, those with a face that is said to be made neutral by a partly filled plane, or with a warning of a field, did no better than predicting no change, and those with a gap of over 6 eV were about 1.2 eV off. The work and the dipole are unchecked. About a fifth of the library was added after this comparison: most of its magnets, ordered alloys and semimetals, every crystal of over 24 atoms, and those with Pr, Nd or a noble gas.", "properties": {"valence offset": {"bar": "missed, with a mean error in a change of 0.92 eV, against a bar of 0.35 and 1.76 for predicting no change", "least_change_taken_as_resolved": "0.95 eV"}, "conduction offset": {"bar": "missed, with a mean error in a change of 0.70 eV, against a bar of 0.35 and 1.42 for predicting no change", "least_change_taken_as_resolved": "0.95 eV"}}}, "warnings": ["The 4f electrons of Nd are held in the core, as for a trivalent atom, by pslibrary's PAW files with an added f projector that was set by agreement with VASP.", "In real NdNbO₄, 4f levels can lie inside this gap, which may then be narrower by half an eV or more, and neither code has them.", "Only those faces of La₂SiO₅ that have small cells were tried, so it may have one of lower energy.", "Nothing tests how far the two crystals would react in time, or whether this interface could be grown. Other faces, endings or oxygen contents can give very different values."], "substrate": {"formula": "NdNbO4", "space_group": "C2/c", "lattice_lengths_A": [7.228, 11.286, 5.157], "face": "(22-1)", "cells_in_the_ending": 1, "outer_planes_before_relaxing": "O, O₃ at 1.1 Å, Nd₂Nb₂ at 1.7 Å, O₃ at 2.3 Å", "on_the_relaxed_bare_face": "each element's outermost atom lies at a depth of 0.0 Å for O, 1.6 Å for Nb and 1.8 Å for Nd", "hse06_gap_eV": 5.18, "r2scan_rvv10_gap_without_spin_orbit_coupling_eV": 4.12, "spin_orbit_coupling_included": true, "bare_ionisation_energy_eV": 7.86, "bare_electron_affinity_eV": 2.67}, "film": {"formula": "La2SiO5", "space_group": "P2_1/c", "lattice_lengths_A": [9.279, 7.502, 7.012], "face": "(100)", "cells_in_the_ending": 1, "outer_planes_before_relaxing": "La₂O₂, O₂ at 0.4 Å, Si₂O₂ at 1.0 Å, O₄ at 2.6 Å", "on_the_relaxed_bare_face": "each element's outermost atom lies at a depth of 0.0 Å for O, 0.2 Å for La and 0.8 Å for Si", "note": "The lattice lengths are the unstrained crystal's, and the bare levels the strained film's.", "hse06_gap_eV": 6.24, "r2scan_rvv10_gap_without_spin_orbit_coupling_eV": 5.07, "spin_orbit_coupling_included": true, "bare_ionisation_energy_eV": 5.92, "bare_electron_affinity_eV": -0.32}, "fit": "1 cell of La₂SiO₅(100) on 1 of NdNbO₄(22-1), with [001] along [1-10], in 52.2 Å² and 168 atoms; the film is strained by +4.1% and −4.7% in the plane and +1.0% along its normal", "values": {"valence_offset_eV": 0.1, "conduction_offset_eV": 1.16, "work_of_separation_J_per_m2": 1.86, "shortest_distance_across_A": 2.37, "interface_dipole_eV": -1.84, "alignment": "between types I and II, as the two valence edges are nearly level"}, "standard_errors": {}, "definitions": {"valence_offset_eV": "The film's valence edge less the substrate's.", "conduction_offset_eV": "The film's conduction edge less the substrate's.", "work_of_separation_J_per_m2": "The energy to part the interface into two relaxed slabs, with the film still strained.", "shortest_distance_across_A": "The shortest distance between an atom of the substrate and one of the film.", "interface_dipole_eV": "How far joining raises the film's levels against the substrate's, from where a common vacuum level puts them."}, "search": ["the learned potential PET-MAD, with D3's dispersion, relaxed 32 placings, and has a work of separation of 1.75 J/m² for this one", "NdNbO₄ ends, before relaxing and in one cell of its face, in O, O₃ at 1.1 Å, Nd₂Nb₂ at 1.7 Å, O₃ at 2.3 Å", "La₂SiO₅ ends, before relaxing and in one cell of its face, in La₂O₂, O₂ at 0.4 Å, Si₂O₂ at 1.0 Å, O₄ at 2.6 Å", "the potential has no spin, and was given La in place of Nd"], "other_endings": [], "bonding": "shortest distance across 2.37 Å (La–O, the film's atom first); contacts within 1.17 times their covalent radii and 0.7 Å of both atoms' shortest: La–O 7.7 per nm² at 2.37–2.55 Å, O–Nd 9.6 per nm² at 2.44–3.12 Å", "structure": {"cell_A": [[6.701, 0.0, 0.0], [-0.242, 7.782, 0.0], [0.0, 0.0, 57.6]], "symbols": "O O O O Nb Nd Nd Nb O O O O O O O O Nb Nd Nd Nb O O O O O O O O Nb Nd Nd Nb O O O O O O O O Nb Nd Nd Nb O O O O O O O O Nb Nd Nd Nb O O O O O O O O Nb Nd Nd Nb O O O O O O La La O O Si Si O O O O O O La La La La O O O O O O Si Si O O La La O O O O La La O O Si Si O O O O O O La La La La O O O O O O Si Si O O La La O O O O La La O O Si Si O O O O O O La La La La O O O O O O Si Si O O La La O O", "substrate_atoms": 72, "positions_from_the_learned_potential_A": [[1.88, 7.75, 6.58], [0.38, 2.54, 7.49], [4.81, 0.5, 7.65], [4.55, 3.83, 7.79], [5.45, 2.19, 8.2], [2.2, 3.94, 8.27], [5.46, 6.12, 8.32], [2.53, 0.11, 8.27], [3.13, 6.19, 8.68], [2.95, 1.92, 8.97], [0.56, 7.51, 9.01], [0.23, 4.5, 9.58], [5.68, 1.92, 10.03], [5.05, 6.45, 10.61], [2.75, 4.38, 10.64], [2.56, 7.78, 10.99], [3.34, 6.1, 11.28], [0.35, 0.3, 11.32], [3.7, 2.23, 11.41], [0.42, 4.2, 11.42], [1.23, 2.53, 11.85], [1.03, 5.9, 12.02], [5.4, 3.94, 12.03], [5.09, 0.72, 12.76], [3.56, 5.88, 13.11], [3.24, 2.72, 13.76], [0.95, 0.65, 13.78], [0.7, 4.1, 14.01], [1.51, 2.39, 14.33], [4.95, 4.35, 14.43], [1.62, 6.29, 14.48], [5.31, 0.46, 14.58], [5.88, 6.54, 14.9], [5.87, 2.21, 15.13], [3.58, 0.14, 15.15], [3.02, 4.76, 15.8], [1.73, 2.13, 16.15], [1.17, 6.75, 16.8], [5.58, 4.69, 16.82], [5.57, 0.36, 17.05], [6.14, 6.43, 17.37], [3.13, 0.6, 17.47], [6.5, 2.55, 17.52], [3.24, 4.5, 17.62], [4.05, 2.8, 17.94], [3.8, 6.25, 18.17], [1.51, 4.18, 18.19], [1.19, 1.02, 18.84], [6.36, 6.17, 19.19], [6.02, 2.93, 19.96], [3.73, 1.0, 19.94], [3.51, 4.37, 20.14], [4.3, 2.69, 20.61], [1.08, 4.61, 20.53], [4.44, 6.64, 20.6], [1.35, 0.81, 20.69], [1.93, 6.91, 21.15], [1.97, 2.45, 21.35], [6.4, 0.46, 21.42], [5.79, 5.04, 21.82], [4.46, 2.41, 22.44], [3.96, 7.13, 22.94], [1.67, 4.94, 22.93], [1.6, 0.63, 23.54], [2.21, 6.73, 23.42], [5.83, 0.9, 23.91], [2.54, 2.85, 24.07], [6.08, 4.72, 23.61], [0.15, 3.06, 23.96], [-0.08, 6.34, 24.39], [4.43, 4.44, 24.38], [2.57, 6.45, 25.19], [4.6, 5.82, 50.82], [1.32, 6.26, 50.66], [4.55, 3.45, 50.88], [1.32, 0.79, 50.86], [0.06, 3.78, 51.01], [3.54, 0.55, 51.02], [4.34, 7.3, 50.28], [1.11, 4.73, 50.21], [2.4, 3.71, 50.14], [5.88, 0.55, 50.17], [4.04, 7.09, 48.64], [0.78, 4.87, 48.57], [4.64, 3.11, 48.63], [1.36, 1.11, 48.6], [2.33, 3.09, 47.68], [5.73, 1.15, 47.73], [5.33, 5.1, 47.49], [1.93, 6.91, 47.5], [3.12, 5.06, 46.6], [6.4, 6.99, 46.61], [3.58, 1.25, 46.46], [0.14, 3.01, 46.46], [5.41, 4.61, 45.03], [1.99, 7.36, 45.04], [3.37, 0.75, 44.92], [-0.09, 3.5, 44.92], [1.16, 4.34, 44.29], [4.41, 7.71, 44.3], [3.31, 5.32, 44.13], [-0.09, 6.73, 44.13], [3.03, 1.94, 43.91], [6.36, 2.27, 43.92], [1.78, 6.2, 42.39], [5.14, 5.87, 42.37], [1.5, 2.82, 42.16], [4.89, 1.4, 42.16], [3.65, 3.8, 42.0], [0.41, 0.43, 41.99], [1.44, 7.39, 41.37], [4.9, 4.64, 41.37], [6.1, 3.53, 41.26], [2.82, 0.77, 41.24], [1.25, 6.93, 39.81], [4.68, 5.08, 39.81], [1.69, 3.03, 39.68], [5.11, 1.19, 39.67], [6.19, 3.1, 38.79], [2.89, 1.15, 38.79], [2.49, 5.04, 38.63], [5.79, 6.99, 38.62], [0.29, 5.11, 37.73], [3.57, 6.95, 37.74], [0.72, 1.21, 37.6], [3.99, 3.06, 37.61], [2.58, 4.61, 36.15], [5.86, 7.36, 36.16], [0.54, 0.75, 36.04], [3.78, 3.5, 36.04], [5.03, 4.34, 35.41], [1.58, 7.71, 35.42], [0.48, 5.32, 35.25], [3.78, 6.73, 35.25], [0.2, 1.94, 35.03], [3.53, 2.27, 35.04], [5.65, 6.2, 33.51], [2.31, 5.87, 33.49], [5.37, 2.82, 33.28], [2.06, 1.4, 33.28], [0.82, 3.8, 33.12], [4.28, 0.43, 33.11], [5.31, 7.39, 32.49], [2.07, 4.64, 32.49], [3.27, 3.53, 32.38], [-0.01, 0.77, 32.36], [5.1, 6.92, 30.94], [1.81, 5.09, 30.94], [5.53, 3.03, 30.83], [2.25, 1.2, 30.8], [3.32, 3.09, 29.87], [-0.01, 1.2, 29.88], [6.35, 4.98, 29.69], [2.9, 6.99, 29.89], [4.09, 5.11, 28.94], [0.66, 6.95, 28.95], [4.75, 1.65, 28.36], [1.11, 3.1, 28.74], [6.44, 4.5, 27.1], [2.95, 7.6, 27.58], [4.37, 0.82, 26.99], [0.88, 3.3, 27.1], [2.22, 3.91, 26.41], [5.23, 7.49, 26.51], [4.15, 5.27, 26.59], [0.83, 7.22, 26.61], [4.03, 1.65, 25.64], [0.61, 1.83, 26.46]], "relaxed_positions_A": [[1.88, 7.75, 6.58], [0.38, 2.54, 7.49], [4.81, 0.5, 7.65], [4.55, 3.83, 7.79], [5.45, 2.19, 8.2], [2.2, 3.94, 8.27], [5.46, 6.12, 8.32], [2.53, 0.11, 8.27], [3.13, 6.19, 8.68], [2.95, 1.92, 8.97], [0.56, 7.51, 9.01], [0.23, 4.5, 9.58], [5.68, 1.92, 10.03], [5.05, 6.45, 10.61], [2.75, 4.38, 10.64], [2.56, 7.78, 10.99], [3.34, 6.1, 11.28], [0.35, 0.3, 11.32], [3.7, 2.23, 11.41], [0.42, 4.2, 11.42], [1.23, 2.53, 11.85], [1.03, 5.9, 12.02], [5.4, 3.94, 12.03], [5.09, 0.72, 12.76], [3.56, 5.88, 13.11], [3.24, 2.72, 13.76], [0.95, 0.65, 13.78], [0.7, 4.1, 14.01], [1.51, 2.39, 14.33], [4.95, 4.35, 14.43], [1.62, 6.29, 14.48], [5.31, 0.46, 14.58], [5.88, 6.54, 14.9], [5.87, 2.21, 15.13], [3.58, 0.14, 15.15], [3.02, 4.76, 15.8], [1.73, 2.13, 16.15], [1.17, 6.75, 16.8], [5.58, 4.69, 16.82], [5.57, 0.36, 17.05], [6.14, 6.43, 17.37], [3.13, 0.6, 17.47], [6.5, 2.55, 17.52], [3.24, 4.5, 17.62], [4.05, 2.8, 17.94], [3.8, 6.25, 18.17], [1.51, 4.18, 18.19], [1.19, 1.02, 18.84], [6.36, 6.17, 19.19], [6.06, 2.92, 19.9], [3.77, 0.97, 19.89], [3.51, 4.36, 20.13], [4.33, 2.67, 20.56], [1.09, 4.59, 20.5], [4.44, 6.62, 20.56], [1.34, 0.79, 20.67], [1.94, 6.87, 21.07], [1.96, 2.44, 21.31], [6.37, 0.44, 21.38], [5.79, 5.01, 21.73], [4.47, 2.38, 22.39], [3.98, 7.12, 22.86], [1.68, 4.9, 22.86], [1.6, 0.62, 23.45], [2.22, 6.71, 23.33], [5.84, 0.88, 23.82], [2.55, 2.83, 23.97], [6.1, 4.68, 23.52], [0.17, 3.02, 23.9], [-0.09, 6.34, 24.28], [4.43, 4.41, 24.27], [2.58, 6.43, 25.09], [4.6, 5.82, 50.73], [1.32, 6.26, 50.56], [4.56, 3.46, 50.78], [1.32, 0.8, 50.76], [0.06, 3.78, 50.91], [3.54, 0.56, 50.92], [4.34, 7.31, 50.18], [1.11, 4.73, 50.11], [2.4, 3.71, 50.04], [5.88, 0.56, 50.08], [4.04, 7.1, 48.55], [0.78, 4.88, 48.48], [4.64, 3.12, 48.53], [1.36, 1.12, 48.5], [2.33, 3.1, 47.59], [5.73, 1.15, 47.63], [5.33, 5.11, 47.39], [1.93, 6.92, 47.4], [3.12, 5.07, 46.5], [6.4, 7.0, 46.52], [3.58, 1.25, 46.36], [0.14, 3.02, 46.36], [5.41, 4.62, 44.93], [1.99, 7.37, 44.94], [3.37, 0.76, 44.82], [-0.09, 3.5, 44.82], [1.16, 4.35, 44.2], [4.41, 7.72, 44.2], [3.31, 5.32, 44.03], [-0.09, 6.74, 44.04], [3.03, 1.95, 43.81], [6.36, 2.28, 43.82], [1.78, 6.21, 42.29], [5.14, 5.88, 42.27], [1.5, 2.83, 42.06], [4.89, 1.41, 42.06], [3.65, 3.81, 41.9], [0.41, 0.44, 41.89], [1.44, 7.4, 41.27], [4.9, 4.65, 41.27], [6.1, 3.54, 41.16], [2.82, 0.78, 41.14], [1.25, 6.93, 39.71], [4.68, 5.08, 39.71], [1.69, 3.04, 39.58], [5.11, 1.2, 39.57], [6.19, 3.11, 38.69], [2.89, 1.16, 38.69], [2.49, 5.05, 38.53], [5.79, 7.0, 38.52], [0.29, 5.11, 37.63], [3.57, 6.95, 37.64], [0.72, 1.22, 37.5], [4.0, 3.07, 37.51], [2.58, 4.62, 36.05], [5.86, 7.37, 36.06], [0.54, 0.76, 35.94], [3.78, 3.5, 35.94], [5.03, 4.35, 35.31], [1.58, 7.72, 35.32], [0.48, 5.32, 35.15], [3.78, 6.74, 35.16], [0.2, 1.95, 34.93], [3.53, 2.28, 34.94], [5.65, 6.21, 33.41], [2.31, 5.88, 33.39], [5.37, 2.83, 33.18], [2.06, 1.41, 33.18], [0.82, 3.81, 33.02], [4.28, 0.44, 33.01], [5.31, 7.4, 32.39], [2.07, 4.65, 32.39], [3.27, 3.54, 32.28], [-0.01, 0.78, 32.26], [5.1, 6.93, 30.84], [1.81, 5.1, 30.84], [5.53, 3.04, 30.72], [2.25, 1.2, 30.69], [3.32, 3.09, 29.78], [-0.0, 1.21, 29.77], [6.36, 4.99, 29.58], [2.91, 7.0, 29.76], [4.1, 5.1, 28.83], [0.65, 6.97, 28.85], [4.73, 1.65, 28.23], [1.13, 3.12, 28.64], [6.46, 4.5, 26.98], [2.95, 7.59, 27.46], [4.36, 0.81, 26.86], [0.89, 3.28, 26.99], [2.22, 3.86, 26.26], [5.21, 7.49, 26.35], [4.16, 5.24, 26.47], [0.83, 7.21, 26.49], [4.03, 1.63, 25.48], [0.59, 1.79, 26.42]], "largest_force_eV_per_A": 0.049}, "run_times": ["structure search with the learned potential PET-MAD and D3 (168 atoms): 347 s on 16 vCPUs (AMD EPYC).", "r²SCAN+rVV10 potentials and edges of a bulk crystal in our DFT code, 2 runs (12 to 32 atoms): 11 to 19 s each on 16 vCPUs (Intel Xeon).", "HSE06 band edges of a bulk crystal in our DFT code (12 atoms): 70 s on 16 vCPUs (AMD EPYC).", "HSE06 band edges of a bulk crystal in our DFT code (32 atoms): 12 s on 60 vCPUs (AMD EPYC).", "r²SCAN+rVV10 relaxation of a slab in our DFT code, 3 runs (72 to 168 atoms): 93 to 1,254 s each on 16 vCPUs (Intel Xeon).", "r²SCAN+rVV10 single point of a slab in our DFT code, 3 runs (72 to 168 atoms): 32 to 311 s each on 16 vCPUs (AMD EPYC, Intel Xeon)."]}